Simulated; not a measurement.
{"series": "Selective deposition: MoOCl₄ [tetrachlorooxomolybdenum] on a layer of Si(nPr)(OMe)₃ [trimethoxy(propyl)silane] on each surface", "what_changes": "the surface", "about": "These values are gathered from the members' own records, and the series may have further members that aren't given here. A pair of members is compared in the methods that have both. The methods disagree on it if two put it in opposite orders, each by more than any stated margin, and it's otherwise too close to tell if one is within that margin. Signs are counted likewise. A percentage is null where the mean size is within the margin. Agreement between methods doesn't show that they're right.", "quantities": [{"quantity": "the whole precursor's adsorption energy on the full layer, in eV", "methods_and_checks": ["Plane-wave PAW DFT on slabs in the DFT code. Learned potentials proposed the structures, r²SCAN+rVV10 converged them, and any other method is a single point on those. Energies have no zero-point terms. Each member has the fastest of its searched reactions, by transition-state theory at 250 °C and 10 Pa, so the sort can change along the series. A product can fall back until its by-product leaves, or until a further step uses it up, which is assumed to take a second. An H atom that splits off an arriving molecule on a metal is assumed not to return. The layer is one packing in a small periodic cell, on an ideal slab, and a missing molecule repeats in every cell. A real layer has a range of gaps, and boundaries and dirt, and can spread aside to make room. A co-reactant can also change it, as by hydrolysing a silane's remaining ligands. So these numbers don't say whether a real film grows. No barrier in a layer has been checked against a measurement. Forty cases on layers were searched again, from another seed and with twice the effort. In r²SCAN+rVV10, 76 bound states moved by 0.06 eV on average (5% of the binding), and three were lower by 0.2 to 0.9 eV. 126 reactions' tops moved by 0.15 eV (13% of their mean distance from the gas's level): 12 were lower by 0.2 to 1.3 eV, and 14 higher by 0.2 to 1.0. So the fastest rate at 250 °C moved over a hundredfold on 17 of 75 faces. Both searches share their potentials and their rules for sites, and can miss the same path. These are calculated steps on ideal slabs, and no forecast of whether or where a film grows, even where the methods agree. A rule that we built on such steps called 22 of 50 published cases of selective deposition rightly (44%), where always saying “no selectivity” gets 25."], "members": [{"member": "amorphous SiO₂ with 4.1 OH per nm²", "r²SCAN+rVV10": -0.53, "rev-vdW-DF2": -0.48, "optB88-vdW": -0.67, "HSE06-D3(BJ)": -0.62}, {"member": "bare Mo(110)", "r²SCAN+rVV10": -4.06, "rev-vdW-DF2": -3.48, "optB88-vdW": -3.38}, {"member": "bare W(110)", "note": "It's held by a transfer of charge, with no bond, and so this depends on its coverage.", "r²SCAN+rVV10": -2.86, "rev-vdW-DF2": -2.47, "optB88-vdW": -2.8}], "agreement": {"margin": 0.1, "all methods": {"on_each_member's_sign": {"agree": 3, "disagree": 0}, "on_each_pair's_order": {"agree": 3, "disagree": 0}}, "rev-vdW-DF2 against r²SCAN+rVV10": {"on_each_member's_sign": {"agree": 3, "disagree": 0}, "on_each_pair's_order": {"agree": 3, "disagree": 0}, "mean_difference": 0.34, "mean_absolute_difference_as_percent_of_the_mean_size": 13.7, "mean_absolute_difference_in_changes_between_members_as_percent_of_their_mean_size": 15.0}, "optB88-vdW against r²SCAN+rVV10": {"on_each_member's_sign": {"agree": 3, "disagree": 0}, "on_each_pair's_order": {"agree": 3, "disagree": 0}, "mean_difference": 0.2, "mean_absolute_difference_as_percent_of_the_mean_size": 11.8, "mean_absolute_difference_in_changes_between_members_as_percent_of_their_mean_size": 23.2}}}, {"quantity": "the energy of the fastest reaction's top on the full layer, from the reactants, in eV", "methods_and_checks": ["Plane-wave PAW DFT on slabs in the DFT code. Learned potentials proposed the structures, r²SCAN+rVV10 converged them, and any other method is a single point on those. Energies have no zero-point terms. Each member has the fastest of its searched reactions, by transition-state theory at 250 °C and 10 Pa, so the sort can change along the series. A product can fall back until its by-product leaves, or until a further step uses it up, which is assumed to take a second. An H atom that splits off an arriving molecule on a metal is assumed not to return. The layer is one packing in a small periodic cell, on an ideal slab, and a missing molecule repeats in every cell. A real layer has a range of gaps, and boundaries and dirt, and can spread aside to make room. A co-reactant can also change it, as by hydrolysing a silane's remaining ligands. So these numbers don't say whether a real film grows. No barrier in a layer has been checked against a measurement. Forty cases on layers were searched again, from another seed and with twice the effort. In r²SCAN+rVV10, 76 bound states moved by 0.06 eV on average (5% of the binding), and three were lower by 0.2 to 0.9 eV. 126 reactions' tops moved by 0.15 eV (13% of their mean distance from the gas's level): 12 were lower by 0.2 to 1.3 eV, and 14 higher by 0.2 to 1.0. So the fastest rate at 250 °C moved over a hundredfold on 17 of 75 faces. Both searches share their potentials and their rules for sites, and can miss the same path. These are calculated steps on ideal slabs, and no forecast of whether or where a film grows, even where the methods agree. A rule that we built on such steps called 22 of 50 published cases of selective deposition rightly (44%), where always saying “no selectivity” gets 25."], "members": [{"member": "amorphous SiO₂ with 4.1 OH per nm²", "note": "O–[C₅H₁₃O₂Si]* + MoOCl₄ → O–MoOCl₃* + [C₅H₁₃O₂Si]Cl, where the inhibitor's group is in square brackets.", "r²SCAN+rVV10": 1.44, "rev-vdW-DF2": 1.57, "optB88-vdW": 1.29, "HSE06-D3(BJ)": 1.47}, {"member": "bare Mo(110)", "note": "MoOCl₄ → MoOCl₃* + Cl*. Somewhere on its path inhibitors have moved across the face, with no barrier calculated for that.", "r²SCAN+rVV10": -3.89, "rev-vdW-DF2": -3.33, "optB88-vdW": -3.26}, {"member": "bare W(110)", "note": "MoOCl₄ → MoOCl₃* + Cl*. Its product has a MoOCl₃ with no bond to the face or the layer. Whether that would stay wasn't calculated. Somewhere on its path inhibitors have moved across the face, with no barrier calculated for that.", "r²SCAN+rVV10": -2.4, "rev-vdW-DF2": -1.97, "optB88-vdW": -2.25}], "agreement": {"margin": 0.1, "all methods": {"on_each_member's_sign": {"agree": 3, "disagree": 0}, "on_each_pair's_order": {"agree": 3, "disagree": 0}}, "rev-vdW-DF2 against r²SCAN+rVV10": {"on_each_member's_sign": {"agree": 3, "disagree": 0}, "on_each_pair's_order": {"agree": 3, "disagree": 0}, "mean_difference": 0.373, "mean_absolute_difference_as_percent_of_the_mean_size": 14.5, "mean_absolute_difference_in_changes_between_members_as_percent_of_their_mean_size": 8.1}, "optB88-vdW against r²SCAN+rVV10": {"on_each_member's_sign": {"agree": 3, "disagree": 0}, "on_each_pair's_order": {"agree": 3, "disagree": 0}, "mean_difference": 0.21, "mean_absolute_difference_as_percent_of_the_mean_size": 12.0, "mean_absolute_difference_in_changes_between_members_as_percent_of_their_mean_size": 14.6}}}, {"quantity": "the whole precursor's adsorption energy on the layer with one molecule missing, in eV", "methods_and_checks": ["Plane-wave PAW DFT on slabs in the DFT code. Learned potentials proposed the structures, r²SCAN+rVV10 converged them, and any other method is a single point on those. Energies have no zero-point terms. Each member has the fastest of its searched reactions, by transition-state theory at 250 °C and 10 Pa, so the sort can change along the series. A product can fall back until its by-product leaves, or until a further step uses it up, which is assumed to take a second. An H atom that splits off an arriving molecule on a metal is assumed not to return. The layer is one packing in a small periodic cell, on an ideal slab, and a missing molecule repeats in every cell. A real layer has a range of gaps, and boundaries and dirt, and can spread aside to make room. A co-reactant can also change it, as by hydrolysing a silane's remaining ligands. So these numbers don't say whether a real film grows. No barrier in a layer has been checked against a measurement. Forty cases on layers were searched again, from another seed and with twice the effort. In r²SCAN+rVV10, 76 bound states moved by 0.06 eV on average (5% of the binding), and three were lower by 0.2 to 0.9 eV. 126 reactions' tops moved by 0.15 eV (13% of their mean distance from the gas's level): 12 were lower by 0.2 to 1.3 eV, and 14 higher by 0.2 to 1.0. So the fastest rate at 250 °C moved over a hundredfold on 17 of 75 faces. Both searches share their potentials and their rules for sites, and can miss the same path. These are calculated steps on ideal slabs, and no forecast of whether or where a film grows, even where the methods agree. A rule that we built on such steps called 22 of 50 published cases of selective deposition rightly (44%), where always saying “no selectivity” gets 25."], "members": [{"member": "amorphous SiO₂ with 4.1 OH per nm²", "r²SCAN+rVV10": -1.05, "rev-vdW-DF2": -0.87, "optB88-vdW": -1.23, "HSE06-D3(BJ)": -1.09}, {"member": "bare Mo(110)", "r²SCAN+rVV10": -6.64, "rev-vdW-DF2": -6.0, "optB88-vdW": -6.04}, {"member": "bare W(110)", "r²SCAN+rVV10": -6.55, "rev-vdW-DF2": -5.85, "optB88-vdW": -5.88}], "agreement": {"margin": 0.1, "all methods": {"on_each_member's_sign": {"agree": 3, "disagree": 0}, "on_each_pair's_order": {"agree": 2, "disagree": 0, "too_close_to_tell": 1}}, "rev-vdW-DF2 against r²SCAN+rVV10": {"on_each_member's_sign": {"agree": 3, "disagree": 0}, "on_each_pair's_order": {"agree": 2, "disagree": 0, "too_close_to_tell": 1}, "mean_difference": 0.507, "mean_absolute_difference_as_percent_of_the_mean_size": 10.7, "mean_absolute_difference_in_changes_between_members_as_percent_of_their_mean_size": 9.3}, "optB88-vdW against r²SCAN+rVV10": {"on_each_member's_sign": {"agree": 3, "disagree": 0}, "on_each_pair's_order": {"agree": 2, "disagree": 0, "too_close_to_tell": 1}, "mean_difference": 0.363, "mean_absolute_difference_as_percent_of_the_mean_size": 10.2, "mean_absolute_difference_in_changes_between_members_as_percent_of_their_mean_size": 15.2}}}]}